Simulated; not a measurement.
{"series": "Si at the Σ11 (332)[1-10] symmetric tilt boundary of fcc metals", "what_changes": "the host", "about": "These values are gathered from the members' own records, and the series may have further members that aren't given here. A pair of members is compared in the methods that have both. The methods disagree on it if two put it in opposite orders, each by more than any stated margin, and it's otherwise too close to tell if one is within that margin. Signs are counted likewise. A percentage is null where the mean size is within the margin. Agreement between methods doesn't show that they're right.", "quantities": [{"quantity": "segregation energy, in eV: the guest's lowest form at the boundary less its lowest in the bulk, so negative where it's bound", "methods_and_checks": ["r²SCAN relaxations, from a learned potential's search, with the other methods as single points on those structures, scaled to their own lattices. They're at 0 K, with one guest in a small periodic cell. In our tests on 14 cases in metals, twice the area moved the lowest segregation energy by 0.04 eV on average (6% of the mean size, and at most 0.20 eV), and the change in the work of separation by 0.05 eV on average (5% of the mean size, and at most 0.39 eV). Harder searches on other potentials found a form over 0.05 eV lower, in the bulk or at the boundary, in none of 40 random cases, and on the faces in 1 of 40. This sort missed its lab check, of segregation energies in metals. Differences between guests' enthalpies in one metal were off by 0.43 eV, or 139% of their measured size. The median of three of our higher-energy boundaries stood for a polycrystal. Ours is the lowest site's energy at 0 K, while a measurement is made hot, and averages over many sites."], "members": [{"member": "Al", "r²SCAN": -0.32, "PBEsol": -0.25, "RPBE": -0.24}, {"member": "Cu", "r²SCAN": -0.21, "PBEsol": -0.21, "RPBE": -0.21}], "agreement": {"margin": 0.05, "all methods": {"on_each_member's_sign": {"agree": 2, "disagree": 0}, "on_each_pair's_order": {"agree": 0, "disagree": 0, "too_close_to_tell": 1}}, "PBEsol against r²SCAN": {"on_each_member's_sign": {"agree": 2, "disagree": 0}, "on_each_pair's_order": {"agree": 0, "disagree": 0, "too_close_to_tell": 1}, "mean_difference": 0.035, "mean_absolute_difference_as_percent_of_the_mean_size": 13.2, "mean_absolute_difference_in_changes_between_members_as_percent_of_their_mean_size": 63.6}, "RPBE against r²SCAN": {"on_each_member's_sign": {"agree": 2, "disagree": 0}, "on_each_pair's_order": {"agree": 0, "disagree": 0, "too_close_to_tell": 1}, "mean_difference": 0.04, "mean_absolute_difference_as_percent_of_the_mean_size": 15.1, "mean_absolute_difference_in_changes_between_members_as_percent_of_their_mean_size": 72.7}}}, {"quantity": "change in the ideal work of separation, in eV for each guest, when the boundary is parted into two free faces, with the guest in its lowest form on or just under either face", "methods_and_checks": ["r²SCAN relaxations, from a learned potential's search, with the other methods as single points on those structures, scaled to their own lattices. They're at 0 K, with one guest in a small periodic cell. In our tests on 14 cases in metals, twice the area moved the lowest segregation energy by 0.04 eV on average (6% of the mean size, and at most 0.20 eV), and the change in the work of separation by 0.05 eV on average (5% of the mean size, and at most 0.39 eV). Harder searches on other potentials found a form over 0.05 eV lower, in the bulk or at the boundary, in none of 40 random cases, and on the faces in 1 of 40. This sort passed its lab check, of the sign of a guest's effect on cohesion in metals. Most of those measurements are loose, and the size of the change is unchecked."], "members": [{"member": "Al", "r²SCAN": -0.16, "PBEsol": -0.05, "RPBE": -0.17}, {"member": "Cu", "r²SCAN": -0.25, "PBEsol": -0.19, "RPBE": -0.1}], "agreement": {"margin": 0.05, "all methods": {"on_each_member's_sign": {"agree": 1, "disagree": 0, "too_close_to_tell": 1}, "on_each_pair's_order": {"agree": 0, "disagree": 1}}, "PBEsol against r²SCAN": {"on_each_member's_sign": {"agree": 1, "disagree": 0, "too_close_to_tell": 1}, "on_each_pair's_order": {"agree": 1, "disagree": 0}, "mean_difference": 0.085, "mean_absolute_difference_as_percent_of_the_mean_size": 41.5, "mean_absolute_difference_in_changes_between_members_as_percent_of_their_mean_size": 55.6}, "RPBE against r²SCAN": {"on_each_member's_sign": {"agree": 2, "disagree": 0}, "on_each_pair's_order": {"agree": 0, "disagree": 1}, "mean_difference": 0.07, "mean_absolute_difference_as_percent_of_the_mean_size": 39.0, "mean_absolute_difference_in_changes_between_members_as_percent_of_their_mean_size": 177.8}}}]}